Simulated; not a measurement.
{"formula": "Mo2Mn3Si", "space_group": "P6_3/mmc", "property": "magnetic ground state among collinear orders", "method": {"name": "r²SCAN", "program": "dft", "known_error": "On metals of V to Ni other than oxides and halides in our tests, it told rightly whether a magnet has a net moment or is an antiferromagnet in 82 of 96, made strong magnets' net moments 14% too large on average, and gave moments to 13 of 22 that have no magnetic order. Its competing phases and elements may have used any of our builds. Put on one zero, their energies agreed within 0.13 meV per atom in nine of ten, but about one magnetic run in fifty ended in another state."}, "notes": ["The moments are spins alone, and a site's is that within a sphere whose radius is about 0.4 of its atom's shortest bond.", "Plain r²SCAN's moments in the antiferromagnetic metals that we tested were about right where the measured ones are large, but 1 to 2 μB too high where those are about 2 μB or less. Plain r²SCAN also gives moments, small or large, to many metals that have no magnetic order."], "caution": "Some of these results are doubtful; see the notes after them.", "structure": {"cell": {"a": 4.789, "c": 7.828}, "sites": [["Mo", "4f", "1/3", "2/3", 0.0682], ["Mn", "6h", 0.8281, 0.6562, 0.25], ["Si", "2a", 0, 0, 0]], "relaxed_in": "r²SCAN", "starting_structure": "a guess, made by putting other elements into another crystal's structure, and relaxing or resizing it with learned potentials"}, "values": {"magnetic_order": "antiferromagnetic", "kind_of_order_is_decided_in_this_method": true, "net_moment_μB_per_formula_unit": 0.0, "site_moments_μB": {"Mo": [0.08, -0.08], "Mn": [2.45, -2.45, 2.24, -2.24], "Si": [0.06, -0.06]}, "list_of_orders": [{"order": "the ground state's order (spins opposed in 2/3 of the Mn–Mn pairs at 2.31 Å, 2/3 at 4.12 Å and none at 4.14 Å)", "energy_meV_per_magnetic_atom": -37}, {"order": "spins opposed in none of the Mn–Mn pairs at 2.31 Å, none at 4.12 Å and all at 4.14 Å", "energy_meV_per_magnetic_atom": -27}, {"order": "spins opposed in none of the Mn–Mn pairs at 2.31 Å, none at 4.12 Å and half at 4.14 Å", "energy_meV_per_magnetic_atom": -14.0}, {"order": "spins opposed in 1/3 of the Mn–Mn pairs at 2.31 Å, 1/3 at 4.12 Å and 2/3 at 4.14 Å", "energy_meV_per_magnetic_atom": -9.9}, {"order": "parallel spins (1.8 μB on Mn)", "energy_meV_per_magnetic_atom": 0}]}, "ground_state": {"method": "r²SCAN", "program": "dft", "energy_above_hull_meV_per_atom": 54}, "notes_on_the_results": {"notes": ["By their coarse meshes of k-points, the list's energies can be several meV off.", "Spins are opposed in 2/3 of the Mn–Mn pairs at 2.32 Å and in none at 2.47 Å.", "This is the lowest state found from 20 collinear starts. The list's distances and energies, per Mn, are from rougher runs with fewer k-points, on the structure relaxed from parallel spins. With the two compared states relaxed and with the full k-points, this state lies 52 meV per Mn below parallel spins. The list leaves out further states, from −1.5 up.", "In its magnetic order, a distortion shifts atoms by up to 0.04 Å, which is averaged out in the structure that is given."]}}